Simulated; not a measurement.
{"material": "Pnma PdSi(011) on F-43m CdS(110)", "family": "metals on semiconductors and insulators", "design": {"substrate": "CdS F-43m", "film": "PdSi", "fit": 1}, "method": "One abrupt interface between two stoichiometric slabs in vacuum, at 0 K, with the film strained to the substrate. Indices are on the axes of each space group's standard setting. Each crystal was relaxed beforehand in r²SCAN+rVV10 in VASP. The learned potential PET-MAD ranked its faces and endings, and with D3 chose the arrangement, and but for magnetic metals and some other magnets set the film's thinning and inner displacements and each slab's far face, which DFT holds as they are. r²SCAN+rVV10 in our DFT code (PAW, 480 eV, dipole correction) relaxed up to 6 Å on each side of the interface, and the same atoms of each slab alone, for up to three pairs of endings. The values are those of the pair with the highest work of separation less the cost of its two cuts, which is the potential's less what the bare slabs gain in DFT. Band edges are those of the unstrained bulk crystals in HSE06, plus any spin–orbit shift from r²SCAN in VASP, lined up by the atoms' potentials in each slab's middle, and followed to the interface along any field there.", "check_against_measurements": {"summary": "The barriers were compared with published measurements on 249 pairs, whatever face was measured and with a pair's two barriers related by its measured gap, and were 0.45 eV off for electrons and 0.53 for holes (root mean square), with the largest misses on wide gaps. Their differences between two substrates under one metal beat predicting none, though for electrons only narrowly without the gaps of over 5 eV, but those between two metals on one substrate didn't: they were 0.44 eV off against 0.38, though 70% of those measured at 0.2 eV or more had the right sign. The works were compared with those of 62 pairs, mostly from liquid drops on ceramics or glass and then raised by 28% (the median by which the solid metals' calculated surface energies exceed their liquids' measured surface tensions), and were 0.76 J/m² too high on average, most of all on nitrides, SiC and diamond, and their differences were worse than predicting none (1.04 against 0.54 J/m²). The dipole is unchecked. Where two metals' barriers were calculated to differ by 0.65 eV or more, the measured difference was typically a third of that, so a ranking of metals is the calculation's, and may not hold in real contacts. The 25 electron barriers that were calculated at 0.6 eV or less, with 1.5 eV or more for holes, were 0.5 eV too low on average. About a fifth of the library was added after this comparison: most of its magnets, ordered alloys and semimetals, every crystal of over 24 atoms, and those with Pr, Nd or a noble gas. Eleven electron barriers with those metals, seven of them Cr's, were then 0.77 eV off, or 0.43 without Cr on BN, which was 2.2 eV too low. Three more were stopped unfinished.", "properties": {"electron barrier": {"bar": "missed, with an error in a change of substrate of 0.63 eV, against a bar of 0.40 and 1.31 for predicting no change", "least_change_taken_as_resolved": "0.65 eV"}, "hole barrier": {"bar": "missed, with an error in a change of substrate of 0.80 eV, against a bar of 0.40 and 1.71 for predicting no change", "least_change_taken_as_resolved": "0.8 eV"}}, "failed": {"a barrier's change between two metals on one substrate": "an error of 0.44 eV, against a bar of 0.40 and 0.38 for predicting no change", "work of separation": "an error in a change of 1.04 J/m², against a bar of 0.45 and 0.54 for predicting no change"}}, "known_limit": "Against measurements of liquid metals on crystals with a gap, this method's works of separation did worse than predicting no change. They are those of ideal, clean faces, and can be many times the measured ones, above all on diamond, SiC and nitrides. Our DFT code often warns that a k-mesh, which is shifted off Γ, lacks the crystal's symmetry. For 107 bulk crystals with that warning, the HSE06 gaps were within 0.1 eV of VASP's. Its effect on the slabs is untested.", "warnings": ["Nothing tests how far the two crystals would react in time, or whether this interface could be grown. Other faces, endings or oxygen contents can give very different values."], "caution": "Some of these results are doubtful; see the notes after them.", "substrate": {"formula": "CdS", "space_group": "F-43m", "lattice_lengths_A": [5.862, 5.862, 5.862], "face": "(110)", "cells_in_the_ending": 1, "outer_planes_before_relaxing": "CdS, CdS at 2.1 Å", "on_the_relaxed_bare_face": "each element's outermost atom lies at a depth of 0.0 Å for S and 0.7 Å for Cd", "hse06_gap_eV": 2.11, "r2scan_rvv10_gap_without_spin_orbit_coupling_eV": 1.5, "spin_orbit_coupling_included": true, "bare_ionisation_energy_eV": 6.69, "bare_electron_affinity_eV": 4.58}, "film": {"formula": "PdSi", "space_group": "Pnma", "lattice_lengths_A": [5.599, 3.411, 6.148], "face": "(011)", "cells_in_the_ending": 1, "outer_planes_before_relaxing": "Si₂, Pd₂ at 0.8 Å, Pd₂ at 1.1 Å, Si₂ at 1.9 Å", "on_the_relaxed_bare_face": "each element's outermost atom lies at a depth of 0.0 Å for Si and 0.8 Å for Pd", "note": "The lattice lengths are the unstrained crystal's, and the bare levels the strained film's.", "bare_work_function_eV": 4.82}, "fit": "3 cells of PdSi(011) on 5 of CdS(110), with [100] along [001], in 121.5 Å² and 206 atoms; the film is strained by +4.7% and −1.7% in the plane and −1.5% along its normal", "values": {"electron_barrier_eV": 0.18, "hole_barrier_eV": 1.93, "work_of_separation_J_per_m2": 1.23, "shortest_distance_across_A": 2.14, "interface_dipole_eV": 0.06}, "standard_errors": {"electron_barrier_eV": 0.2, "hole_barrier_eV": 0.2, "interface_dipole_eV": 0.2}, "definitions": {"electron_barrier_eV": "The substrate's conduction edge less the Fermi level.", "hole_barrier_eV": "The Fermi level less the substrate's valence edge.", "work_of_separation_J_per_m2": "The energy to part the interface into two relaxed slabs, with the film still strained.", "shortest_distance_across_A": "The shortest distance between an atom of the substrate and one of the film.", "interface_dipole_eV": "How far joining raises the film's levels against the substrate's, from where a common vacuum level puts them.", "standard_errors": "Rough allowances for tied endings, a field in a slab, charge in r²SCAN's bands or a semimetal's gap on the k-mesh. They aren't statistical, and leave out the method's own error."}, "search": ["the learned potential PET-MAD, with D3's dispersion, relaxed 32 placings, and has a work of separation of 1.25 J/m² for this one", "CdS ends, before relaxing and in one cell of its face, in CdS, CdS at 2.1 Å", "PdSi ends, before relaxing and in one cell of its face, in Si₂, Pd₂ at 0.8 Å, Pd₂ at 1.1 Å, Si₂ at 1.9 Å"], "other_endings": [], "bonding": "shortest distance across 2.14 Å (Si–S, the film's atom first); contacts within 1.17 times their covalent radii and 0.7 Å of both atoms' shortest: Si–S 4.1 per nm² at 2.14–2.23 Å, Pd–Cd 9.1 per nm² at 2.68–3.15 Å, Pd–S 0.8 per nm² at 2.85 Å, Si–Cd 0.8 per nm² at 2.90 Å", "structure": {"cell_A": [[0.0, 5.862, 0.0], [-20.725, 0.0, 0.0], [0.0, 0.0, 46.08]], "symbols": "Cd S Cd S Cd S Cd S Cd S Cd S Cd S Cd S Cd S Cd S Cd S Cd S Cd S Cd S Cd S Cd S Cd S Cd S Cd S Cd S Cd S Cd S Cd S Cd S Cd S Cd S Cd S Cd S Cd S Cd S Cd S Cd S Cd S Cd S Cd S Cd S Cd S Cd S Cd S Cd S Cd S Cd S Cd S Cd S Cd S Cd S Cd S Cd S Cd S Cd S Cd S Cd S Cd S Cd S Cd S Si Si Pd Pd Pd Pd Si Si Si Si Pd Pd Pd Pd Si Si Si Si Pd Pd Pd Pd Si Si Si Si Pd Pd Pd Pd Si Si Si Si Pd Pd Pd Pd Si Si Si Si Pd Pd Pd Pd Si Si Si Si Pd Pd Pd Pd Si Si Si Si Pd Pd Pd Pd Si Si Si Si Pd Pd Pd Pd Si Si Si Si Pd Pd Pd Pd Si Si Si Si Pd Pd Pd Pd Si Si Si Si Pd Pd Pd Pd Si Si", "substrate_atoms": 110, "positions_from_the_learned_potential_A": [[-16.57, 0.44, 7.34], [-14.5, 1.59, 6.69], [-14.5, 2.96, 8.78], [-16.57, 4.42, 8.95], [-16.58, 0.05, 11.02], [-14.5, 1.51, 10.92], [-14.51, 2.93, 13.03], [-16.58, 4.4, 13.03], [-16.58, 0.0, 15.1], [-14.51, 1.47, 15.1], [-14.51, 2.93, 17.17], [-16.58, 4.4, 17.17], [-16.58, 0.0, 19.25], [-14.51, 1.47, 19.25], [-14.51, 2.93, 21.32], [-16.58, 4.4, 21.32], [-16.54, 5.81, 23.44], [-14.55, 1.55, 23.49], [-14.49, 3.03, 25.61], [-16.61, 4.47, 25.66], [-17.28, 5.52, 27.93], [-13.93, 1.23, 27.35], [-12.43, 0.44, 7.34], [-10.36, 1.59, 6.69], [-10.36, 2.96, 8.78], [-12.43, 4.42, 8.95], [-12.43, 0.05, 11.02], [-10.36, 1.51, 10.92], [-10.36, 2.93, 13.03], [-12.44, 4.4, 13.03], [-12.44, 0.0, 15.1], [-10.36, 1.47, 15.1], [-10.36, 2.93, 17.17], [-12.44, 4.4, 17.17], [-12.44, 0.0, 19.25], [-10.36, 1.47, 19.25], [-10.36, 2.93, 21.32], [-12.44, 4.4, 21.32], [-12.55, 0.01, 23.39], [-10.4, 1.36, 23.28], [-10.38, 2.95, 25.17], [-12.37, 4.42, 25.48], [-11.8, 5.53, 27.71], [-9.9, 1.52, 27.22], [-8.28, 0.44, 7.34], [-6.21, 1.59, 6.69], [-6.21, 2.96, 8.78], [-8.28, 4.42, 8.95], [-8.29, 0.05, 11.02], [-6.21, 1.51, 10.92], [-6.22, 2.93, 13.03], [-8.29, 4.4, 13.03], [-8.29, 0.0, 15.1], [-6.22, 1.47, 15.1], [-6.22, 2.93, 17.17], [-8.29, 4.4, 17.17], [-8.29, 0.0, 19.25], [-6.22, 1.47, 19.25], [-6.22, 2.93, 21.32], [-8.29, 4.4, 21.32], [-8.28, 0.02, 23.36], [-6.2, 1.43, 23.34], [-6.22, 2.96, 25.32], [-8.29, 4.37, 25.4], [-8.16, 5.29, 27.72], [-6.24, 1.19, 27.18], [-4.14, 0.44, 7.34], [-2.06, 1.59, 6.69], [-2.07, 2.96, 8.78], [-4.14, 4.42, 8.95], [-4.14, 0.05, 11.02], [-2.07, 1.51, 10.92], [-2.07, 2.93, 13.03], [-4.15, 4.4, 13.03], [-4.15, 0.0, 15.1], [-2.07, 1.47, 15.1], [-2.07, 2.93, 17.17], [-4.15, 4.4, 17.17], [-4.15, 0.0, 19.25], [-2.07, 1.47, 19.25], [-2.07, 2.93, 21.32], [-4.15, 4.4, 21.32], [-4.16, 5.81, 23.4], [-2.08, 1.37, 23.31], [-2.11, 2.85, 25.29], [-4.14, 4.34, 25.46], [-4.24, 5.44, 27.76], [-2.4, 1.44, 27.43], [-20.72, 0.44, 7.34], [-18.65, 1.59, 6.69], [-18.65, 2.96, 8.78], [-20.72, 4.42, 8.95], [-20.72, 0.05, 11.02], [-18.65, 1.51, 10.92], [-18.65, 2.93, 13.03], [0.0, 4.4, 13.03], [0.0, 0.0, 15.1], [-18.65, 1.47, 15.1], [-18.65, 2.93, 17.17], [0.0, 4.4, 17.17], [0.0, 0.0, 19.25], [-18.65, 1.47, 19.25], [-18.65, 2.93, 21.32], [0.0, 4.4, 21.32], [-20.68, 0.01, 23.38], [-18.6, 1.44, 23.38], [-18.64, 2.97, 25.36], [-0.08, 4.3, 25.39], [-0.13, 4.98, 27.8], [-19.4, 1.24, 27.16], [-0.34, 4.91, 39.39], [-17.61, 5.82, 39.39], [-18.97, 3.92, 38.69], [-15.52, 0.95, 38.69], [-16.2, 3.99, 38.4], [-19.66, 0.88, 38.4], [-0.33, 2.83, 37.86], [-17.6, 2.04, 37.86], [-19.65, 4.95, 36.65], [-16.2, 5.78, 36.65], [-17.58, 3.87, 35.9], [-0.31, 1.01, 35.91], [-14.76, 3.89, 35.64], [-18.21, 0.98, 35.64], [-19.61, 2.87, 34.86], [-16.15, 2.0, 34.86], [-18.15, 4.92, 33.8], [-0.85, 5.78, 33.8], [-16.05, 3.88, 33.08], [-19.52, 0.97, 33.03], [-20.14, 3.91, 32.68], [-16.7, 0.92, 32.8], [-18.05, 2.86, 32.01], [-0.82, 1.99, 31.98], [-16.63, 4.96, 30.9], [-20.1, 5.81, 30.84], [-0.79, 3.8, 30.1], [-18.01, 1.06, 30.32], [-18.74, 3.96, 29.93], [-15.3, 0.99, 29.91], [-16.64, 2.96, 29.18], [-19.93, 2.02, 29.14], [-14.16, 4.91, 39.39], [-10.7, 5.82, 39.39], [-12.06, 3.92, 38.69], [-8.61, 0.95, 38.69], [-9.29, 3.99, 38.4], [-12.75, 0.88, 38.4], [-14.15, 2.83, 37.86], [-10.69, 2.04, 37.86], [-12.75, 4.95, 36.65], [-9.29, 5.78, 36.65], [-10.67, 3.87, 35.9], [-14.12, 1.01, 35.91], [-7.85, 3.89, 35.64], [-11.3, 0.98, 35.64], [-12.7, 2.87, 34.86], [-9.24, 2.0, 34.86], [-11.22, 4.94, 33.8], [-14.66, 5.78, 33.81], [-9.13, 3.89, 33.04], [-12.61, 0.96, 33.03], [-13.22, 3.91, 32.74], [-9.78, 0.93, 32.74], [-11.16, 2.84, 32.01], [-14.64, 2.0, 32.0], [-9.77, 4.91, 30.86], [-13.26, 5.76, 30.84], [-14.6, 3.8, 30.26], [-11.21, 1.0, 30.29], [-11.78, 3.87, 29.88], [-8.38, 0.92, 30.09], [-9.79, 2.7, 29.08], [-13.22, 2.08, 29.19], [-7.25, 4.91, 39.39], [-3.79, 5.82, 39.39], [-5.15, 3.92, 38.69], [-1.7, 0.95, 38.69], [-2.39, 3.99, 38.4], [-5.84, 0.88, 38.4], [-7.24, 2.83, 37.86], [-3.79, 2.04, 37.86], [-5.84, 4.95, 36.65], [-2.38, 5.78, 36.65], [-3.76, 3.87, 35.9], [-7.21, 1.01, 35.91], [-0.94, 3.89, 35.64], [-4.39, 0.98, 35.64], [-5.79, 2.87, 34.86], [-2.33, 2.0, 34.86], [-4.31, 4.93, 33.79], [-7.75, 5.79, 33.79], [-2.22, 3.88, 33.03], [-5.69, 0.96, 33.02], [-6.31, 3.93, 32.66], [-2.87, 0.93, 32.77], [-4.24, 2.84, 32.02], [-7.71, 2.05, 32.06], [-2.8, 4.95, 30.87], [-6.28, 5.72, 30.79], [-7.73, 3.79, 30.01], [-4.2, 1.02, 30.31], [-4.86, 3.86, 29.89], [-1.37, 0.95, 29.86], [-2.82, 2.81, 29.11], [-6.26, 1.98, 29.19]], "relaxed_positions_A": [[-16.57, 0.44, 7.34], [-14.5, 1.59, 6.69], [-14.5, 2.96, 8.78], [-16.57, 4.42, 8.95], [-16.58, 0.05, 11.02], [-14.5, 1.51, 10.92], [-14.51, 2.93, 13.03], [-16.58, 4.4, 13.03], [-16.58, 0.0, 15.1], [-14.51, 1.47, 15.1], [-14.51, 2.93, 17.17], [-16.58, 4.4, 17.17], [-16.58, 0.0, 19.25], [-14.51, 1.47, 19.25], [-14.51, 2.93, 21.32], [-16.58, 4.4, 21.32], [-16.55, 5.81, 23.45], [-14.56, 1.54, 23.46], [-14.49, 3.02, 25.59], [-16.62, 4.46, 25.64], [-17.25, 5.51, 27.97], [-13.86, 1.24, 27.33], [-12.43, 0.44, 7.34], [-10.36, 1.59, 6.69], [-10.36, 2.96, 8.78], [-12.43, 4.42, 8.95], [-12.43, 0.05, 11.02], [-10.36, 1.51, 10.92], [-10.36, 2.93, 13.03], [-12.44, 4.4, 13.03], [-12.44, 0.0, 15.1], [-10.36, 1.47, 15.1], [-10.36, 2.93, 17.17], [-12.44, 4.4, 17.17], [-12.44, 0.0, 19.25], [-10.36, 1.47, 19.25], [-10.36, 2.93, 21.32], [-12.44, 4.4, 21.32], [-12.54, 0.03, 23.38], [-10.39, 1.35, 23.26], [-10.38, 2.92, 25.18], [-12.37, 4.4, 25.41], [-11.82, 5.42, 27.71], [-9.95, 1.45, 27.2], [-8.28, 0.44, 7.34], [-6.21, 1.59, 6.69], [-6.21, 2.96, 8.78], [-8.28, 4.42, 8.95], [-8.29, 0.05, 11.02], [-6.21, 1.51, 10.92], [-6.22, 2.93, 13.03], [-8.29, 4.4, 13.03], [-8.29, 0.0, 15.1], [-6.22, 1.47, 15.1], [-6.22, 2.93, 17.17], [-8.29, 4.4, 17.17], [-8.29, 0.0, 19.25], [-6.22, 1.47, 19.25], [-6.22, 2.93, 21.32], [-8.29, 4.4, 21.32], [-8.27, -0.01, 23.39], [-6.22, 1.43, 23.33], [-6.23, 2.92, 25.36], [-8.29, 4.34, 25.41], [-8.2, 5.3, 27.75], [-6.24, 1.18, 27.23], [-4.14, 0.44, 7.34], [-2.06, 1.59, 6.69], [-2.07, 2.96, 8.78], [-4.14, 4.42, 8.95], [-4.14, 0.05, 11.02], [-2.07, 1.51, 10.92], [-2.07, 2.93, 13.03], [-4.15, 4.4, 13.03], [-4.15, 0.0, 15.1], [-2.07, 1.47, 15.1], [-2.07, 2.93, 17.17], [-4.15, 4.4, 17.17], [-4.15, 0.0, 19.25], [-2.07, 1.47, 19.25], [-2.07, 2.93, 21.32], [-4.15, 4.4, 21.32], [-4.17, 5.82, 23.39], [-2.08, 1.35, 23.28], [-2.13, 2.82, 25.28], [-4.16, 4.32, 25.41], [-4.25, 5.36, 27.75], [-2.43, 1.39, 27.38], [-20.72, 0.44, 7.34], [-18.65, 1.59, 6.69], [-18.65, 2.96, 8.78], [-20.72, 4.42, 8.95], [-20.72, 0.05, 11.02], [-18.65, 1.51, 10.92], [-18.65, 2.93, 13.03], [0.0, 4.4, 13.03], [0.0, 0.0, 15.1], [-18.65, 1.47, 15.1], [-18.65, 2.93, 17.17], [0.0, 4.4, 17.17], [0.0, 0.0, 19.25], [-18.65, 1.47, 19.25], [-18.65, 2.93, 21.32], [0.0, 4.4, 21.32], [-20.68, 0.0, 23.39], [-18.62, 1.46, 23.4], [-18.66, 2.97, 25.43], [-0.11, 4.29, 25.38], [-0.41, 5.13, 27.74], [-19.4, 1.23, 27.22], [-0.35, 4.92, 39.48], [-17.62, 5.84, 39.48], [-18.98, 3.93, 38.78], [-15.53, 0.96, 38.77], [-16.21, 4.0, 38.48], [-19.67, 0.89, 38.49], [-0.34, 2.84, 37.95], [-17.61, 2.05, 37.94], [-19.67, 4.96, 36.73], [-16.21, 5.79, 36.73], [-17.59, 3.88, 35.99], [-0.32, 1.02, 35.99], [-14.77, 3.9, 35.73], [-18.22, 0.99, 35.72], [-19.62, 2.88, 34.95], [-16.16, 2.01, 34.94], [-18.14, 4.97, 33.87], [-0.83, 5.76, 33.88], [-16.06, 3.89, 33.12], [-19.54, 0.99, 33.08], [-20.13, 3.94, 32.74], [-16.67, 0.93, 32.86], [-18.06, 2.83, 32.08], [-0.81, 2.06, 32.04], [-16.61, 4.96, 30.94], [-20.07, 5.78, 30.87], [-0.76, 3.83, 30.05], [-17.99, 1.05, 30.34], [-18.69, 3.94, 30.02], [-15.27, 1.0, 30.03], [-16.63, 2.94, 29.18], [-19.92, 2.02, 29.21], [-14.17, 4.92, 39.48], [-10.71, 5.84, 39.48], [-12.07, 3.93, 38.78], [-8.62, 0.96, 38.77], [-9.31, 4.0, 38.48], [-12.76, 0.89, 38.49], [-14.16, 2.84, 37.95], [-10.71, 2.05, 37.94], [-12.76, 4.96, 36.73], [-9.3, 5.79, 36.73], [-10.68, 3.88, 35.99], [-14.13, 1.02, 35.99], [-7.86, 3.9, 35.73], [-11.31, 0.99, 35.72], [-12.71, 2.88, 34.95], [-9.25, 2.01, 34.94], [-11.19, 4.98, 33.87], [-14.64, 5.76, 33.88], [-9.14, 3.9, 33.07], [-12.61, 0.97, 33.05], [-13.19, 3.93, 32.8], [-9.75, 0.93, 32.82], [-11.15, 2.82, 32.06], [-14.64, 2.05, 32.08], [-9.76, 4.93, 30.88], [-13.23, 5.75, 30.84], [-14.58, 3.81, 30.29], [-11.2, 1.01, 30.34], [-11.77, 3.85, 29.92], [-8.36, 0.95, 30.15], [-9.81, 2.66, 29.05], [-13.21, 2.07, 29.19], [-7.26, 4.92, 39.48], [-3.8, 5.84, 39.48], [-5.17, 3.93, 38.78], [-1.71, 0.96, 38.77], [-2.4, 4.0, 38.48], [-5.85, 0.89, 38.49], [-7.25, 2.84, 37.95], [-3.8, 2.05, 37.94], [-5.85, 4.96, 36.73], [-2.39, 5.79, 36.73], [-3.77, 3.88, 35.99], [-7.23, 1.02, 35.99], [-0.95, 3.9, 35.73], [-4.4, 0.99, 35.72], [-5.8, 2.88, 34.95], [-2.34, 2.01, 34.94], [-4.3, 4.98, 33.87], [-7.72, 5.76, 33.87], [-2.25, 3.89, 33.11], [-5.68, 0.98, 33.05], [-6.3, 3.94, 32.74], [-2.82, 0.95, 32.83], [-4.23, 2.84, 32.06], [-7.71, 2.06, 32.13], [-2.78, 4.95, 30.91], [-6.26, 5.71, 30.82], [-7.74, 3.81, 30.03], [-4.2, 1.03, 30.36], [-4.83, 3.86, 29.92], [-1.36, 0.97, 29.99], [-2.8, 2.81, 29.07], [-6.24, 1.99, 29.24]], "largest_force_eV_per_A": 0.048}, "notes_on_the_results": {"warnings": ["The Fermi level has reached r²SCAN's own conduction band, whose carriers hold it back, so the barriers are less sure. The edges are read just behind the relaxed atoms."]}, "run_times": ["structure search with the learned potential PET-MAD and D3 (206 atoms): 358 s on 16 vCPUs (AMD EPYC).", "r²SCAN+rVV10 potentials and edges of a bulk crystal in our DFT code (2 atoms): 13 s on 16 vCPUs (Intel Xeon).", "HSE06 band edges of a bulk crystal in our DFT code (2 atoms): 7 s on 16 vCPUs (Intel Xeon).", "r²SCAN+rVV10 relaxation of a slab in our DFT code, 3 runs (96 to 206 atoms): 153 to 2,177 s each on 16 vCPUs (AMD EPYC, Intel Xeon).", "r²SCAN+rVV10 single point of a slab in our DFT code (206 atoms): 262 s on 60 vCPUs (AMD EPYC).", "r²SCAN+rVV10 single point of a slab in our DFT code, 2 runs (96 to 110 atoms): 83 to 165 s each on 16 vCPUs (AMD EPYC)."]}